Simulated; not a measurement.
{"material": "Pmmn Cu₃Al(100) on F-43m InSb(110)", "family": "metals on semiconductors and insulators", "design": {"substrate": "InSb", "film": "Cu3Al", "fit": 1}, "method": "One abrupt interface between two stoichiometric slabs in vacuum, at 0 K, with the film strained to the substrate. Indices are on the axes of each space group's standard setting. Each crystal was relaxed beforehand in r²SCAN+rVV10 in VASP. The learned potential PET-MAD ranked its faces and endings, and with D3 chose the arrangement, and but for magnetic metals and some other magnets set the film's thinning and inner displacements and each slab's far face, which DFT holds as they are. r²SCAN+rVV10 in our DFT code (PAW, 480 eV, dipole correction) relaxed up to 6 Å on each side of the interface, and the same atoms of each slab alone, for up to three pairs of endings. The values are those of the pair with the highest work of separation less the cost of its two cuts, which is the potential's less what the bare slabs gain in DFT. Band edges are those of the unstrained bulk crystals in HSE06, plus any spin–orbit shift from r²SCAN in VASP, lined up by the atoms' potentials in each slab's middle, and followed to the interface along any field there.", "check_against_measurements": {"summary": "The barriers were compared with published measurements on 249 pairs, whatever face was measured and with a pair's two barriers related by its measured gap, and were 0.45 eV off for electrons and 0.53 for holes (root mean square), with the largest misses on wide gaps. Their differences between two substrates under one metal beat predicting none, though for electrons only narrowly without the gaps of over 5 eV, but those between two metals on one substrate didn't: they were 0.44 eV off against 0.38, though 70% of those measured at 0.2 eV or more had the right sign. The works were compared with those of 62 pairs, mostly from liquid drops on ceramics or glass and then raised by 28% (the median by which the solid metals' calculated surface energies exceed their liquids' measured surface tensions), and were 0.76 J/m² too high on average, most of all on nitrides, SiC and diamond, and their differences were worse than predicting none (1.04 against 0.54 J/m²). The dipole is unchecked. Where two metals' barriers were calculated to differ by 0.65 eV or more, the measured difference was typically a third of that, so a ranking of metals is the calculation's, and may not hold in real contacts. The 25 electron barriers that were calculated at 0.6 eV or less, with 1.5 eV or more for holes, were 0.5 eV too low on average. About a fifth of the library was added after this comparison: most of its magnets, ordered alloys and semimetals, every crystal of over 24 atoms, and those with Pr, Nd or a noble gas. Eleven electron barriers with those metals, seven of them Cr's, were then 0.77 eV off, or 0.43 without Cr on BN, which was 2.2 eV too low. Three more were stopped unfinished.", "properties": {"electron barrier": {"bar": "missed, with an error in a change of substrate of 0.63 eV, against a bar of 0.40 and 1.31 for predicting no change", "least_change_taken_as_resolved": "0.65 eV"}, "hole barrier": {"bar": "missed, with an error in a change of substrate of 0.80 eV, against a bar of 0.40 and 1.71 for predicting no change", "least_change_taken_as_resolved": "0.8 eV"}}, "failed": {"a barrier's change between two metals on one substrate": "an error of 0.44 eV, against a bar of 0.40 and 0.38 for predicting no change", "work of separation": "an error in a change of 1.04 J/m², against a bar of 0.45 and 0.54 for predicting no change"}}, "known_limit": "Against measurements of liquid metals on crystals with a gap, this method's works of separation did worse than predicting no change. They are those of ideal, clean faces, and can be many times the measured ones, above all on diamond, SiC and nitrides. Our DFT code often warns that a k-mesh, which is shifted off Γ, lacks the crystal's symmetry. For 107 bulk crystals with that warning, the HSE06 gaps were within 0.1 eV of VASP's. Its effect on the slabs is untested.", "warnings": ["Nothing tests how far the two crystals would react in time, or whether this interface could be grown. Other faces, endings or oxygen contents can give very different values."], "caution": "Some of these results are doubtful; see the notes after them.", "substrate": {"formula": "InSb", "space_group": "F-43m", "lattice_lengths_A": [6.528, 6.528, 6.528], "face": "(110)", "cells_in_the_ending": 1, "outer_planes_before_relaxing": "InSb, InSb at 2.3 Å", "on_the_relaxed_bare_face": "each element's outermost atom lies at a depth of 0.0 Å for Sb and 0.8 Å for In", "hse06_gap_eV": 0.09, "r2scan_rvv10_gap_without_spin_orbit_coupling_eV": 0.09, "spin_orbit_coupling_included": true, "bare_ionisation_energy_eV": 4.59, "bare_electron_affinity_eV": 4.5}, "film": {"formula": "Cu3Al", "space_group": "Pmmn", "lattice_lengths_A": [4.175, 5.096, 4.498], "face": "(100)", "cells_in_the_ending": 1, "outer_planes_before_relaxing": "Cu₃Al, Cu₃Al at 2.1 Å", "on_the_relaxed_bare_face": "each element's outermost atom lies at a depth of 0.0 Å for Al and 0.1 Å for Cu", "note": "The lattice lengths are the unstrained crystal's, and the bare levels the strained film's.", "bare_work_function_eV": 4.96}, "fit": "4 cells of Cu₃Al(100) on 3 of InSb(110), with [001] along [1-10], in 90.4 Å² and 156 atoms; the film is strained by +2.6% and −3.9% in the plane and +0.2% along its normal", "values": {"electron_barrier_eV": -0.25, "hole_barrier_eV": 0.34, "work_of_separation_J_per_m2": 1.28, "shortest_distance_across_A": 2.61, "interface_dipole_eV": 0.71}, "standard_errors": {"electron_barrier_eV": 0.25, "hole_barrier_eV": 0.25, "interface_dipole_eV": 0.25}, "definitions": {"electron_barrier_eV": "The substrate's conduction edge less the Fermi level.", "hole_barrier_eV": "The Fermi level less the substrate's valence edge.", "work_of_separation_J_per_m2": "The energy to part the interface into two relaxed slabs, with the film still strained.", "shortest_distance_across_A": "The shortest distance between an atom of the substrate and one of the film.", "interface_dipole_eV": "How far joining raises the film's levels against the substrate's, from where a common vacuum level puts them.", "standard_errors": "Rough allowances for tied endings, a field in a slab, charge in r²SCAN's bands or a semimetal's gap on the k-mesh. They aren't statistical, and leave out the method's own error."}, "search": ["the learned potential PET-MAD, with D3's dispersion, relaxed 32 placings, and has a work of separation of 1.50 J/m² for this one", "InSb ends, before relaxing and in one cell of its face, in InSb, InSb at 2.3 Å", "Cu₃Al ends, before relaxing and in one cell of its face, in Cu₃Al, Cu₃Al at 2.1 Å"], "other_endings": [], "bonding": "shortest distance across 2.61 Å (Cu–Sb, the film's atom first); contacts within 1.17 times their covalent radii and 0.7 Å of both atoms' shortest: Cu–Sb 8.9 per nm² at 2.61–3.09 Å, Cu–In 7.7 per nm² at 2.63–3.03 Å, Al–Sb 2.2 per nm² at 2.79–2.81 Å, Al–In 2.2 per nm² at 2.80–3.01 Å", "structure": {"cell_A": [[4.616, 0.0, 0.0], [0.0, 19.583, 0.0], [0.0, 0.0, 48.0]], "symbols": "In Sb In Sb In Sb In Sb In Sb In Sb In Sb In Sb In Sb In Sb In Sb In Sb In Sb In Sb In Sb In Sb In Sb In Sb In Sb In Sb In Sb In Sb In Sb In Sb In Sb In Sb In Sb In Sb In Sb In Sb Cu Cu Cu Al Cu Cu Cu Al Cu Cu Cu Al Cu Cu Cu Al Cu Cu Cu Al Cu Cu Cu Al Cu Cu Cu Al Cu Cu Cu Al Cu Cu Cu Al Cu Cu Cu Al Cu Cu Cu Al Cu Cu Cu Al Cu Cu Cu Al Cu Cu Cu Al Cu Cu Cu Al Cu Cu Cu Al Cu Cu Cu Al Cu Cu Cu Al Cu Cu Cu Al Cu Cu Cu Al Cu Cu Cu Al Cu Cu Cu Al Cu Cu Cu Al Cu Cu Cu Al", "substrate_atoms": 60, "positions_from_the_learned_potential_A": [[2.3, 3.73, 7.92], [0.0, 5.1, 7.11], [0.01, 19.53, 9.61], [2.31, 1.58, 9.7], [2.31, 3.26, 11.98], [0.0, 4.9, 11.98], [0.0, 0.0, 14.28], [2.31, 1.63, 14.28], [2.31, 3.26, 16.59], [0.0, 4.9, 16.59], [0.0, 0.0, 18.9], [2.31, 1.63, 18.9], [2.31, 3.26, 21.21], [0.0, 4.9, 21.21], [0.0, 0.0, 23.52], [2.31, 1.63, 23.52], [2.26, 3.26, 25.82], [4.58, 4.85, 25.79], [0.07, 19.25, 28.21], [2.4, 1.63, 28.17], [2.3, 10.26, 7.92], [0.0, 11.63, 7.11], [0.01, 6.47, 9.61], [2.31, 8.11, 9.7], [2.31, 9.79, 11.98], [0.0, 11.42, 11.98], [0.0, 6.53, 14.28], [2.31, 8.16, 14.28], [2.31, 9.79, 16.59], [0.0, 11.42, 16.59], [0.0, 6.53, 18.9], [2.31, 8.16, 18.9], [2.31, 9.79, 21.21], [0.0, 11.42, 21.21], [0.0, 6.53, 23.52], [2.31, 8.16, 23.52], [2.32, 9.8, 25.8], [0.0, 11.39, 25.79], [4.52, 6.39, 28.09], [2.28, 8.21, 28.15], [2.3, 16.79, 7.92], [0.0, 18.15, 7.11], [0.01, 13.0, 9.61], [2.31, 14.64, 9.7], [2.31, 16.32, 11.98], [0.0, 17.95, 11.98], [0.0, 13.06, 14.28], [2.31, 14.69, 14.28], [2.31, 16.32, 16.59], [0.0, 17.95, 16.59], [0.0, 13.06, 18.9], [2.31, 14.69, 18.9], [2.31, 16.32, 21.21], [0.0, 17.95, 21.21], [0.0, 13.06, 23.52], [2.31, 14.69, 23.52], [2.29, 16.32, 25.8], [4.61, 17.91, 25.79], [4.59, 12.82, 28.16], [2.28, 14.6, 28.07], [4.39, 15.85, 40.79], [2.09, 12.17, 40.78], [2.09, 14.62, 40.78], [4.4, 13.4, 40.89], [1.2, 13.4, 38.71], [3.51, 12.18, 38.71], [3.52, 14.62, 38.71], [1.21, 15.85, 38.72], [4.37, 15.85, 36.64], [2.08, 12.17, 36.64], [2.08, 14.62, 36.64], [4.37, 13.4, 36.64], [1.21, 13.4, 34.56], [3.5, 12.18, 34.56], [3.51, 14.62, 34.55], [1.2, 15.84, 34.54], [4.38, 15.85, 32.42], [2.05, 12.18, 32.48], [2.07, 14.63, 32.47], [4.37, 13.4, 32.48], [1.22, 13.39, 30.42], [3.48, 12.13, 30.45], [3.55, 14.64, 30.39], [1.24, 15.9, 30.33], [4.39, 10.95, 40.79], [2.09, 7.28, 40.78], [2.09, 9.73, 40.78], [4.4, 8.5, 40.89], [1.2, 8.5, 38.71], [3.51, 7.29, 38.71], [3.52, 9.72, 38.71], [1.21, 10.95, 38.72], [4.37, 10.95, 36.64], [2.08, 7.28, 36.64], [2.08, 9.73, 36.64], [4.37, 8.5, 36.64], [1.2, 8.49, 34.56], [3.51, 7.28, 34.57], [3.5, 9.72, 34.57], [1.2, 10.95, 34.56], [4.35, 10.94, 32.51], [2.07, 7.27, 32.5], [2.06, 9.74, 32.5], [4.35, 8.51, 32.48], [1.15, 8.51, 30.45], [3.5, 7.26, 30.44], [3.43, 9.7, 30.31], [1.14, 10.94, 30.38], [4.39, 6.05, 40.79], [2.09, 2.38, 40.78], [2.09, 4.83, 40.78], [4.4, 3.61, 40.89], [1.2, 3.61, 38.71], [3.51, 2.39, 38.71], [3.52, 4.83, 38.71], [1.21, 6.06, 38.72], [4.37, 6.06, 36.64], [2.08, 2.38, 36.64], [2.08, 4.83, 36.64], [4.37, 3.61, 36.64], [1.22, 3.61, 34.55], [3.53, 2.4, 34.57], [3.53, 4.83, 34.55], [1.23, 6.05, 34.56], [4.39, 6.06, 32.52], [2.11, 2.38, 32.53], [2.16, 4.8, 32.45], [4.47, 3.62, 32.4], [1.3, 3.57, 30.19], [3.52, 2.42, 30.43], [3.62, 4.83, 30.3], [1.27, 5.98, 30.5], [4.39, 1.16, 40.79], [2.09, 17.07, 40.78], [2.09, 19.52, 40.78], [4.4, 18.29, 40.89], [1.2, 18.29, 38.71], [3.51, 17.08, 38.71], [3.52, 19.51, 38.71], [1.21, 1.16, 38.72], [4.37, 1.16, 36.64], [2.08, 17.07, 36.64], [2.08, 19.52, 36.64], [4.37, 18.3, 36.64], [1.22, 18.29, 34.58], [3.51, 17.06, 34.55], [3.51, 19.52, 34.59], [1.22, 1.16, 34.58], [4.34, 1.17, 32.54], [2.09, 17.07, 32.44], [2.06, 19.51, 32.53], [4.37, 18.3, 32.54], [1.17, 18.3, 30.44], [3.55, 17.12, 30.33], [3.44, 19.53, 30.49], [1.13, 1.16, 30.56]], "relaxed_positions_A": [[2.3, 3.73, 7.92], [0.0, 5.1, 7.11], [0.01, 19.53, 9.61], [2.31, 1.58, 9.7], [2.31, 3.26, 11.98], [0.0, 4.9, 11.98], [0.0, 0.0, 14.28], [2.31, 1.63, 14.28], [2.31, 3.26, 16.59], [0.0, 4.9, 16.59], [0.0, 0.0, 18.9], [2.31, 1.63, 18.9], [2.31, 3.26, 21.21], [0.0, 4.9, 21.21], [0.0, 0.0, 23.52], [2.31, 1.63, 23.52], [2.28, 3.24, 25.83], [4.59, 4.84, 25.77], [0.08, 19.26, 28.23], [2.4, 1.62, 28.16], [2.3, 10.26, 7.92], [0.0, 11.63, 7.11], [0.01, 6.47, 9.61], [2.31, 8.11, 9.7], [2.31, 9.79, 11.98], [0.0, 11.42, 11.98], [0.0, 6.53, 14.28], [2.31, 8.16, 14.28], [2.31, 9.79, 16.59], [0.0, 11.42, 16.59], [0.0, 6.53, 18.9], [2.31, 8.16, 18.9], [2.31, 9.79, 21.21], [0.0, 11.42, 21.21], [0.0, 6.53, 23.52], [2.31, 8.16, 23.52], [2.31, 9.8, 25.82], [-0.0, 11.4, 25.8], [4.51, 6.34, 28.11], [2.27, 8.15, 28.13], [2.3, 16.79, 7.92], [0.0, 18.15, 7.11], [0.01, 13.0, 9.61], [2.31, 14.64, 9.7], [2.31, 16.32, 11.98], [0.0, 17.95, 11.98], [0.0, 13.06, 14.28], [2.31, 14.69, 14.28], [2.31, 16.32, 16.59], [0.0, 17.95, 16.59], [0.0, 13.06, 18.9], [2.31, 14.69, 18.9], [2.31, 16.32, 21.21], [0.0, 17.95, 21.21], [0.0, 13.06, 23.52], [2.31, 14.69, 23.52], [2.3, 16.33, 25.79], [4.61, 17.92, 25.78], [4.55, 12.87, 28.19], [2.26, 14.64, 28.05], [4.4, 15.84, 40.87], [2.09, 12.17, 40.86], [2.09, 14.62, 40.86], [4.4, 13.4, 40.97], [1.2, 13.4, 38.78], [3.52, 12.18, 38.79], [3.52, 14.61, 38.79], [1.22, 15.84, 38.79], [4.38, 15.84, 36.71], [2.08, 12.17, 36.71], [2.08, 14.62, 36.71], [4.38, 13.4, 36.71], [1.22, 13.41, 34.62], [3.5, 12.19, 34.62], [3.5, 14.63, 34.59], [1.19, 15.85, 34.59], [4.38, 15.86, 32.45], [2.06, 12.18, 32.53], [2.07, 14.64, 32.5], [4.37, 13.4, 32.54], [1.21, 13.4, 30.47], [3.48, 12.14, 30.49], [3.53, 14.63, 30.43], [1.22, 15.91, 30.34], [4.4, 10.95, 40.87], [2.09, 7.28, 40.86], [2.09, 9.73, 40.86], [4.4, 8.5, 40.97], [1.2, 8.5, 38.78], [3.52, 7.28, 38.79], [3.52, 9.72, 38.79], [1.22, 10.95, 38.79], [4.38, 10.95, 36.71], [2.08, 7.28, 36.71], [2.08, 9.73, 36.71], [4.38, 8.5, 36.71], [1.22, 8.5, 34.61], [3.52, 7.28, 34.62], [3.52, 9.73, 34.62], [1.21, 10.96, 34.63], [4.37, 10.95, 32.56], [2.09, 7.27, 32.54], [2.08, 9.74, 32.55], [4.37, 8.52, 32.51], [1.19, 8.52, 30.47], [3.52, 7.27, 30.47], [3.46, 9.71, 30.34], [1.15, 10.95, 30.41], [4.4, 6.05, 40.87], [2.09, 2.38, 40.86], [2.09, 4.83, 40.86], [4.4, 3.61, 40.97], [1.2, 3.6, 38.78], [3.52, 2.39, 38.79], [3.52, 4.82, 38.79], [1.22, 6.05, 38.79], [4.38, 6.05, 36.71], [2.08, 2.38, 36.71], [2.08, 4.83, 36.71], [4.38, 3.61, 36.71], [1.23, 3.61, 34.61], [3.53, 2.4, 34.63], [3.52, 4.82, 34.61], [1.24, 6.05, 34.63], [4.4, 6.06, 32.58], [2.12, 2.39, 32.58], [2.16, 4.81, 32.49], [4.48, 3.61, 32.42], [1.28, 3.59, 30.22], [3.51, 2.43, 30.44], [3.59, 4.84, 30.33], [1.27, 5.99, 30.52], [4.4, 1.16, 40.87], [2.09, 17.07, 40.86], [2.09, 19.52, 40.86], [4.4, 18.29, 40.97], [1.2, 18.29, 38.78], [3.52, 17.08, 38.79], [3.52, 19.51, 38.79], [1.22, 1.16, 38.79], [4.38, 1.16, 36.71], [2.08, 17.07, 36.71], [2.08, 19.52, 36.71], [4.38, 18.29, 36.71], [1.24, 18.29, 34.64], [3.5, 17.07, 34.6], [3.51, 19.51, 34.64], [1.22, 1.16, 34.64], [4.34, 1.17, 32.6], [2.1, 17.07, 32.46], [2.06, 19.52, 32.56], [4.39, 18.3, 32.59], [1.19, 18.32, 30.46], [3.54, 17.12, 30.34], [3.46, 19.53, 30.54], [1.13, 1.2, 30.61]], "largest_force_eV_per_A": 0.018}, "notes_on_the_results": {"warnings": ["r²SCAN inverts InSb's bands, at least with spin–orbit coupling, so its shifts are those of its p and s levels at Γ, which were told apart once beforehand. Its edges are less sure for that.", "The Fermi level has reached r²SCAN's own conduction band, whose carriers hold it back, so the barriers are less sure. The edges are read just behind the relaxed atoms.", "A negative barrier's size isn't reliable, since the edges were corrected after the charge had settled, and the k-mesh misses the band's extremum. It means that there is little or no barrier, and that the other is about the gap."]}, "run_times": ["structure search with the learned potential PET-MAD and D3 (156 atoms): 128 s on 16 vCPUs (Intel Xeon).", "r²SCAN+rVV10 potentials and edges of a bulk crystal in our DFT code (2 atoms): 5 s on 16 vCPUs (AMD EPYC).", "HSE06 band edges of a bulk crystal in our DFT code (2 atoms): 6 s on 16 vCPUs (AMD EPYC).", "r²SCAN+rVV10 relaxation of a slab in our DFT code, 3 runs (60 to 156 atoms): 174 to 1,488 s each on 16 vCPUs (Intel Xeon).", "r²SCAN+rVV10 single point of a slab in our DFT code (156 atoms): 272 s on 60 vCPUs (Intel Xeon).", "r²SCAN+rVV10 single point of a slab in our DFT code, 2 runs (60 to 96 atoms): 172 to 201 s each on 16 vCPUs (Intel Xeon)."]}